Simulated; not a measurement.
{"formula": "Ba2AcNbO6", "space_group": "R-3", "property": "band gap", "method": {"name": "HSE06, without phonons or spin–orbit coupling, but for the values that name the coupling", "program": "dft"}, "notes": ["HSE06's band edges were sought on its k-mesh, at points where the ground state's bands lie at or near their edges, and where its own levels pointed to a narrower gap. So a place that symmetry doesn't fix is usually taken from those bands, and is only rough.", "The change that spin–orbit coupling makes to the gap is from HSE06 made self-consistent with it.", "Coordinates of k are in the reciprocal axes of the conventional cell."], "structure": {"cell": {"a": 6.256, "c": 14.855}, "sites": [["Ba", "6c", 0, 0, 0.2554], ["Ac", "3a", 0, 0, 0], ["Nb", "3b", 0, 0, 0.5], ["O", "18f", 0.0425, 0.4485, 0.2447]], "relaxed_in": "r²SCAN", "starting_structure": "a guess, made by putting other elements into another crystal's structure, and relaxing or resizing it with learned potentials"}, "values": {"band_gap_eV": 4.73, "gap_type": "indirect", "valence_top_at": "near k = (0.23, 0.3, 1.17)", "conduction_bottom_at": "zone-boundary point k = (0, 0.5, 1)", "least_direct_gap_eV": 4.85, "least_direct_gap_at": "zone-boundary point k = (0, 0.5, 1)", "band_gap_with_spin_orbit_eV": 4.61, "least_direct_gap_with_spin_orbit_eV": 4.65}, "ground_state": {"method": "r²SCAN", "program": "dft", "energy_above_hull_meV_per_atom": 15, "band_gap_eV": 3.73, "band_gap_with_spin_orbit_eV": 3.61, "magnetic_order": "none"}, "notes_on_the_results": {"notes": ["At their nearest, the two edges' k-points lie 0.26 Å⁻¹ apart."], "on_the_method": {"known_error": "In our tests on 35 oxides of early transition metals to which it gave over 4 eV, HSE06's gap was always wider than the measured one, mostly an edge of absorption, by 1.0 eV on average."}}, "run_times": {"this_property": ["HSE06 single point with band energies, 2 runs (10 atoms, 3×3×3 k-mesh): 8 s (bands at 3 k-points) and 14 s (bands at 4 k-points) on 16 vCPUs.", "HSE06+SOC single point with band energies (10 atoms, 3×3×3 k-mesh, bands at 3 k-points): 2.9 min on 32 vCPUs (Intel Xeon).", "Together these used 98 vCPU-minutes."]}}